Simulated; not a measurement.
{"material": "I4/m Ta₄N₅(100) on R-3m GaGeTe(0001)", "family": "metals on semiconductors and insulators", "design": {"substrate": "GaGeTe", "film": "Ta4N5", "fit": 1}, "method": "One abrupt interface between two stoichiometric slabs in vacuum, at 0 K, with the film strained to the substrate. Indices are on the axes of each space group's standard setting. Each crystal was relaxed beforehand in r²SCAN+rVV10 in VASP. The learned potential PET-MAD ranked its faces and endings, and with D3 chose the arrangement, and but for magnetic metals and some other magnets set the film's thinning and inner displacements and each slab's far face, which DFT holds as they are. r²SCAN+rVV10 in our DFT code (PAW, 480 eV, dipole correction) relaxed up to 6 Å on each side of the interface, and the same atoms of each slab alone, for up to three pairs of endings. The values are those of the pair with the highest work of separation less the cost of its two cuts, which is the potential's less what the bare slabs gain in DFT. Band edges are those of the unstrained bulk crystals in HSE06, plus any spin–orbit shift from r²SCAN in VASP, lined up by the atoms' potentials in each slab's middle, and followed to the interface along any field there.", "check_against_measurements": {"summary": "The barriers were compared with published measurements on 249 pairs, whatever face was measured and with a pair's two barriers related by its measured gap, and were 0.45 eV off for electrons and 0.53 for holes (root mean square), with the largest misses on wide gaps. Their differences between two substrates under one metal beat predicting none, though for electrons only narrowly without the gaps of over 5 eV, but those between two metals on one substrate didn't: they were 0.44 eV off against 0.38, though 70% of those measured at 0.2 eV or more had the right sign. The works were compared with those of 62 pairs, mostly from liquid drops on ceramics or glass and then raised by 28% (the median by which the solid metals' calculated surface energies exceed their liquids' measured surface tensions), and were 0.76 J/m² too high on average, most of all on nitrides, SiC and diamond, and their differences were worse than predicting none (1.04 against 0.54 J/m²). The dipole is unchecked. Where two metals' barriers were calculated to differ by 0.65 eV or more, the measured difference was typically a third of that, so a ranking of metals is the calculation's, and may not hold in real contacts. The 25 electron barriers that were calculated at 0.6 eV or less, with 1.5 eV or more for holes, were 0.5 eV too low on average. About a fifth of the library was added after this comparison: most of its magnets, ordered alloys and semimetals, every crystal of over 24 atoms, and those with Pr, Nd or a noble gas. Eleven electron barriers with those metals, seven of them Cr's, were then 0.77 eV off, or 0.43 without Cr on BN, which was 2.2 eV too low. Three more were stopped unfinished.", "properties": {"electron barrier": {"bar": "missed, with an error in a change of substrate of 0.63 eV, against a bar of 0.40 and 1.31 for predicting no change", "least_change_taken_as_resolved": "0.65 eV"}, "hole barrier": {"bar": "missed, with an error in a change of substrate of 0.80 eV, against a bar of 0.40 and 1.71 for predicting no change", "least_change_taken_as_resolved": "0.8 eV"}}, "failed": {"a barrier's change between two metals on one substrate": "an error of 0.44 eV, against a bar of 0.40 and 0.38 for predicting no change", "work of separation": "an error in a change of 1.04 J/m², against a bar of 0.45 and 0.54 for predicting no change"}}, "known_limit": "Against measurements of liquid metals on crystals with a gap, this method's works of separation did worse than predicting no change. They are those of ideal, clean faces, and can be many times the measured ones, above all on diamond, SiC and nitrides. Our DFT code often warns that a k-mesh, which is shifted off Γ, lacks the crystal's symmetry. For 107 bulk crystals with that warning, the HSE06 gaps were within 0.1 eV of VASP's. Its effect on the slabs is untested.", "warnings": ["Spin–orbit coupling may close or invert GaGeTe's gap, which these edges don't allow for, so they may be out by a few tenths of an eV.", "Nothing tests how far the two crystals would react in time, or whether this interface could be grown. Other faces, endings or oxygen contents can give very different values."], "caution": "Some of these results are doubtful; see the notes after them.", "substrate": {"formula": "GaGeTe", "space_group": "R-3m", "lattice_lengths_A": [4.054, 4.054, 35.182], "face": "(0001)", "cells_in_the_ending": 1, "outer_planes_before_relaxing": "Te, Ga at 1.3 Å", "on_the_relaxed_bare_face": "each element's outermost atom lies at a depth of 0.0 Å for Te, 1.3 Å for Ga and 3.7 Å for Ge", "hse06_gap_eV": 0.8, "r2scan_rvv10_gap_without_spin_orbit_coupling_eV": 0.51, "spin_orbit_coupling_included": true, "bare_ionisation_energy_eV": 4.62, "bare_electron_affinity_eV": 3.82}, "film": {"formula": "Ta4N5", "space_group": "I4/m", "lattice_lengths_A": [6.849, 6.849, 4.263], "face": "(100)", "cells_in_the_ending": 1, "outer_planes_before_relaxing": "TaN, TaN at 0.8 Å, TaN at 1.4 Å, TaN at 2.1 Å", "on_the_relaxed_bare_face": "each element's outermost atom lies at a depth of 0.0 Å for N and 0.3 Å for Ta", "note": "The lattice lengths are the unstrained crystal's, and the bare levels the strained film's.", "bare_work_function_eV": 3.34}, "fit": "1 cell of Ta₄N₅(100) on 2 of GaGeTe(0001), with [001] along [1-210], in 28.5 Å² and 60 atoms; the film is strained by +2.5% and −4.9% in the plane and +1.4% along its normal", "values": {"electron_barrier_eV": 0.04, "hole_barrier_eV": 0.76, "work_of_separation_J_per_m2": 0.93, "shortest_distance_across_A": 2.8, "interface_dipole_eV": -0.52}, "standard_errors": {"electron_barrier_eV": 0.2, "hole_barrier_eV": 0.2, "interface_dipole_eV": 0.2}, "definitions": {"electron_barrier_eV": "The substrate's conduction edge less the Fermi level.", "hole_barrier_eV": "The Fermi level less the substrate's valence edge.", "work_of_separation_J_per_m2": "The energy to part the interface into two relaxed slabs, with the film still strained.", "shortest_distance_across_A": "The shortest distance between an atom of the substrate and one of the film.", "interface_dipole_eV": "How far joining raises the film's levels against the substrate's, from where a common vacuum level puts them.", "standard_errors": "Rough allowances for tied endings, a field in a slab, charge in r²SCAN's bands or a semimetal's gap on the k-mesh. They aren't statistical, and leave out the method's own error."}, "search": ["the learned potential PET-MAD, with D3's dispersion, relaxed 32 placings of 2 pairs of endings, and has a work of separation of 1.01 J/m² for this one", "GaGeTe ends, before relaxing and in one cell of its face, in Te, Ga at 1.3 Å", "Ta₄N₅ ends, before relaxing and in one cell of its face, in TaN, TaN at 0.8 Å, TaN at 1.4 Å, TaN at 2.1 Å"], "other_endings": ["in the same DFT with Ta₄N₅ ending in N, TaN at 0.7 Å, TaN at 1.4 Å, TaN at 2.0 Å, which ranks 0.49 J/m² behind: electron barrier 0.07 eV, hole barrier 0.73 eV, dipole +0.52 eV and work of separation 0.62 J/m², with a bare work function of 4.41 eV for Ta₄N₅ and Ta–Te nearest across (its joined cell's furthest atom, of Ta, moved 0.31 Å; less sure, for charge in r²SCAN's own bands)"], "bonding": "shortest distance across 2.80 Å (Ta–Te, the film's atom first); contacts within 1.17 times their covalent radii and 0.7 Å of both atoms' shortest: Ta–Te 7.0 per nm² at 2.80–3.37 Å", "structure": {"cell_A": [[4.054, 0.0, 0.0], [0.0, 7.022, 0.0], [0.0, 0.0, 50.4]], "symbols": "Te Ga Ge Ge Ga Te Te Ga Ge Ge Ga Te Te Ga Ge Ge Ga Te Te Ga Ge Ge Ga Te N N Ta N Ta Ta N Ta N N N Ta N Ta Ta N Ta N N N Ta N Ta Ta N Ta N N N Ta N Ta Ta N Ta N", "substrate_atoms": 24, "positions_from_the_learned_potential_A": [[0.01, 0.0, 7.4], [2.03, 1.17, 8.66], [2.03, 1.17, 11.08], [0.0, 2.34, 11.89], [4.05, 2.34, 14.32], [2.03, 3.51, 15.58], [0.0, 2.34, 19.14], [2.03, 3.51, 20.4], [2.03, 3.51, 22.83], [2.03, 1.18, 23.64], [2.02, 1.31, 26.09], [4.05, 2.35, 27.51], [2.03, 3.51, 7.4], [0.01, 4.68, 8.66], [0.0, 4.68, 11.08], [2.03, 5.85, 11.89], [2.03, 5.85, 14.32], [4.05, 7.02, 15.58], [2.03, 5.85, 19.14], [-0.0, 7.02, 20.4], [4.05, 7.02, 22.83], [0.0, 4.67, 23.61], [0.0, 4.59, 26.03], [2.03, 5.87, 27.19], [2.03, 1.08, 43.0], [0.0, 3.07, 42.32], [2.03, 2.85, 42.19], [2.03, 5.04, 41.96], [4.05, 4.94, 41.38], [2.02, 0.04, 41.48], [4.05, 0.03, 40.87], [4.05, 2.33, 40.2], [2.03, 1.97, 40.33], [4.05, 4.29, 39.53], [2.03, 6.45, 38.89], [4.05, 6.26, 38.8], [0.0, 1.38, 38.18], [2.03, 1.45, 38.08], [4.05, 3.51, 37.61], [2.03, 3.56, 37.37], [2.03, 5.83, 36.8], [0.0, 5.52, 36.73], [2.03, 0.73, 36.08], [0.0, 2.95, 35.44], [2.03, 2.65, 35.36], [2.03, 4.88, 34.81], [4.05, 5.0, 34.58], [2.03, 6.98, 34.18], [0.0, 0.11, 33.88], [0.0, 2.33, 33.31], [2.03, 1.98, 33.31], [4.05, 4.28, 32.64], [2.03, 6.5, 31.84], [4.05, 6.19, 31.92], [4.05, 1.41, 31.17], [2.02, 1.64, 31.3], [0.0, 3.56, 30.75], [2.03, 3.46, 30.29], [2.03, 5.45, 29.99], [4.05, 5.55, 29.84]], "relaxed_positions_A": [[0.01, 0.0, 7.4], [2.03, 1.17, 8.66], [2.03, 1.17, 11.08], [0.0, 2.34, 11.89], [4.05, 2.34, 14.32], [2.03, 3.51, 15.58], [0.0, 2.34, 19.14], [2.03, 3.51, 20.4], [2.03, 3.51, 22.83], [2.03, 1.18, 23.64], [2.03, 1.3, 26.1], [4.05, 2.35, 27.51], [2.03, 3.51, 7.4], [0.01, 4.68, 8.66], [0.0, 4.68, 11.08], [2.03, 5.85, 11.89], [2.03, 5.85, 14.32], [4.05, 7.02, 15.58], [2.03, 5.85, 19.14], [0.0, 7.02, 20.4], [4.05, 7.02, 22.83], [-0.0, 4.67, 23.62], [-0.0, 4.6, 26.06], [2.03, 5.88, 27.21], [2.03, 0.98, 42.96], [0.0, 2.98, 42.29], [2.03, 2.76, 42.15], [2.03, 4.94, 41.93], [4.05, 4.85, 41.34], [2.02, -0.06, 41.44], [4.05, -0.06, 40.84], [4.05, 2.24, 40.17], [2.03, 1.87, 40.29], [4.05, 4.2, 39.49], [2.03, 6.35, 38.86], [4.05, 6.17, 38.77], [0.0, 1.28, 38.14], [2.03, 1.35, 38.04], [4.05, 3.41, 37.58], [2.03, 3.46, 37.33], [2.03, 5.73, 36.77], [-0.0, 5.42, 36.7], [2.03, 0.63, 36.05], [-0.0, 2.85, 35.4], [2.03, 2.55, 35.33], [2.03, 4.77, 34.76], [4.05, 4.89, 34.51], [2.03, 6.89, 34.14], [-0.0, 0.0, 33.91], [-0.0, 2.22, 33.17], [2.03, 1.83, 33.28], [4.05, 4.2, 32.58], [2.03, 6.43, 31.87], [4.05, 6.14, 31.87], [4.05, 1.27, 31.14], [2.03, 1.5, 31.12], [-0.0, 3.46, 30.7], [2.03, 3.38, 30.17], [2.03, 5.44, 29.97], [4.05, 5.47, 29.84]], "largest_force_eV_per_A": 0.048}, "notes_on_the_results": {"warnings": ["The Fermi level has reached r²SCAN's own conduction band, whose carriers hold it back, so the barriers are less sure. The edges are read just behind the relaxed atoms."]}, "run_times": ["structure search with the learned potential PET-MAD and D3 (60 atoms): 126 s on 16 vCPUs (AMD EPYC).", "r²SCAN+rVV10 potentials and edges of a bulk crystal in our DFT code (6 atoms): 5 s on 16 vCPUs (AMD EPYC).", "HSE06 band edges of a bulk crystal in our DFT code (6 atoms): 15 s on 16 vCPUs (AMD EPYC).", "r²SCAN+rVV10 relaxation of a slab in our DFT code, 5 runs (24 to 60 atoms): 22 to 201 s each on 16 vCPUs (AMD EPYC).", "r²SCAN+rVV10 single point of a slab in our DFT code, 5 runs (24 to 60 atoms): 29 to 185 s each on 16 vCPUs (AMD EPYC, Intel Xeon)."]}